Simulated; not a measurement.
{"formula": "Ra2Rh3O8", "space_group": "P-1", "property": "magnetic ground state among collinear orders", "method": {"name": "r²SCAN", "program": "dft", "known_error": "On insulators without a U in our tests, it told rightly whether a magnet has a net moment or is an antiferromagnet in 124 of 135, missed measured ordered moments by 0.4 μB on average, and gave an order to 9 of 22 that really have none."}, "notes": ["The moments are spins alone, and a site's is that within a sphere whose radius is about 0.4 of its atom's shortest bond. That holds only a third to three quarters of a 4d or 5d ion's spin.", "A label such as Rh1 counts that element's sites, in the structure's order.", "The values with spin–orbit coupling rest on a further run, with no atom moved and the spins started along c. All the others leave it out.", "Nearly all the compounds of Ra from which the hull is built are copies of like elements' compounds, so a missing competing phase is likelier than usual.", "The magnetic orders were compared without spin–orbit coupling, which is strong on Rh, and can change which is lowest."], "caution": "Some of these results are doubtful; see the notes after them.", "structure": {"cell": {"a": 5.396, "b": 6.32, "c": 6.848, "alpha": 115.08, "beta": 107.53, "gamma": 90.51}, "sites": [["Ra", "2i", 0.1791, 0.7136, 0.4368], ["Rh", "1a", 0, 0, 0], ["Rh", "2i", 0.4964, 0.2528, 0.998], ["O", "2i", 0.1164, 0.701, 0.8384], ["O", "2i", 0.1276, 0.1222, 0.8182], ["O", "2i", 0.401, 0.0782, 0.1738], ["O", "2i", 0.4841, 0.5799, 0.1922]], "relaxed_in": "r²SCAN", "starting_structure": "a guess, made by putting other elements into another crystal's structure, with its cell estimated from like compounds, by learned potentials and a fit to DFT's volumes"}, "values": {"magnetic_order": "antiferromagnetic", "kind_of_order_is_decided_in_this_method": true, "net_moment_μB_per_formula_unit": 0.0, "site_moments_μB": {"Rh1": [0.35, -0.35], "Rh2": [0.37, -0.37], "O4": [0.15, -0.15], "O2": [0.09, -0.09], "O1": [0.16, -0.16]}, "with_spin_orbit": {"sizes_of_spin_moments_μB": {"Rh": 0.35, "O": {"from": 0.01, "to": 0.15}}}, "without_it_on_the_same_k_points": {"sizes_of_spin_moments_μB": {"Rh": 0.36, "O": {"from": 0.01, "to": 0.16}}}, "list_of_orders": [{"order": "the ground state's order (spins opposed in all of the Rh–Rh pairs at 3.10 Å, half at 3.14 Å, all at 3.18 Å, 5/7 at 5.41 Å, half at 6.09 Å, all at 6.21 Å and none at 6.24 Å)", "energy_meV_per_magnetic_atom": -1.6}, {"order": "spins opposed in none of the Rh–Rh pairs at 3.10 Å, all at 3.14 Å, none at 3.18 Å, 4/7 at 5.41 Å, all at 6.09 Å, none at 6.21 Å and none at 6.24 Å", "energy_meV_per_magnetic_atom": -0.6}, {"order": "spins opposed in none of the Rh–Rh pairs at 3.10 Å, none at 3.14 Å, none at 3.18 Å, none at 5.41 Å, all at 6.09 Å, all at 6.21 Å and none at 6.24 Å", "energy_meV_per_magnetic_atom": -0.5}, {"order": "parallel spins", "energy_meV_per_magnetic_atom": 0}]}, "ground_state": {"method": "r²SCAN", "program": "dft", "energy_above_hull_meV_per_atom": 71}, "notes_on_the_results": {"notes": ["By their coarse meshes of k-points, the list's energies can be several meV off.", "The crystal's relaxation began in space group C2/m with 13 atoms in the primitive cell, and didn't keep that symmetry.", "Spins are opposed in all of the Rh1–Rh2 pairs at 3.11 Å and in all of the Rh2–Rh2 pairs at 3.11 Å.", "This is the lowest state found from 15 collinear starts. The list's distances and energies, per Rh, are from rougher runs with fewer k-points, on the structure relaxed from parallel spins. With the two compared states relaxed and with the full k-points, this state lies 21 meV per Rh below parallel spins. The list leaves out further states, from +1.4 up. In the list, the states at −0.6, −0.5 and 0 are metals.", "This order ends lower than in the list, after a relaxation that strains the crystal by up to 2.3% and shifts atoms by up to 0.10 Å.", "Without a U, the gap in r²SCAN of a compound with moments on an open d shell can be several times too narrow."]}}